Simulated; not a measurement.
{"property": "nucleation of a metal on a surface: a small cluster, flat against heaped", "metal": "Cu", "atoms": 3, "substrate": "bare Ge(100), with buckled dimers (p(2×2))", "series": ["Cu clusters on bare Ge(100), with buckled dimers (p(2×2)), by the number of atoms", "Clusters of 3 atoms on bare Ge(100), with buckled dimers (p(2×2)), by the metal", "Clusters of 3 Cu atoms, by the substrate"], "slab": "The slab was cut from the bulk crystal, with 7 atomic layers and an H-capped back. The lowest 2 layers and their H are held. Its cell has 72 atoms. The p(2×2) buckling stands in for the real face's closely related c(4×2).", "method": "Plane-wave PAW DFT, with a dipole correction, a 2×2 k-mesh shifted off Γ and 0.03 eV of Gaussian smearing, from which the energies are extrapolated to none. r²SCAN+rVV10 (cutoff 510 eV) chose the structures. PBEsol (510 eV) and rev-vdW-DF2 (510 eV) relaxed those again wherever they give a value, with no wider search. All are on r²SCAN+rVV10's lattice. In the DFT code each final energy had a search for lower electronic states with collinear spins, which doesn't try every magnetic order. There is no spin–orbit, zero-point or thermal term, and no vibrations were calculated. The free atom is in each method's lowest state, which needn't be the real atom's.", "search": "The learned potentials PET-MAD-S v1.6.0 and PET-OMat-S v1.0.0 (with D3) and a third one relaxed 434 random, grown and altered starts, some of them as deep as the lone adatom, and any that split or came within 4.3 Å of its periodic image was dropped. r²SCAN+rVV10 at 450 eV on a 1×1 k-mesh shifted off Γ began to relax 39 of their low structures, and went on with 13, of which 4 had the full settings. A potential also chose some of the relaxations' steps, but every structure here ends on DFT's own forces (at most 0.06 eV/Å, or 0.08 in the other relaxed methods). The lone adatom was relaxed from a structure that another search had found. In rev-vdW-DF2 the lone adatom is a lower one, at another site or spin than the one that is printed, from a separate search for its diffusion in the same cell. The clusters had no such search, so that is left out of the agreement on the binding's sign.", "definitions": "A cluster is heaped if an atom sits on top of others, or stands over 1.2 Å above one and clearly further from the slab, so an upright one counts. Any other is called flat, and can be tilted, puckered or even three-dimensional. Either may be a saddle. One under which a bond of the slab has parted counts apart, as reacted. Reactions, alloying and defects weren't searched for. But for their difference, the energies are of the lower of flat and heaped, and a positive binding is a gain.", "known_errors": "This method missed our own marks against measurements. In r²SCAN+rVV10, dimers' binding on metals had a median error of 47% (0.09 eV; always guessing the measured median gives 34%), too strong in 6 of 14, with the right sign in 10 of 11 changes over 0.1 eV. Lone atoms' binding, nearly all on metals, had a median error of 26% (0.53 eV; always guessing the measured median gives 15%), too strong in 21 of 26, with the right sign in 48 of 62 changes over 0.1 eV. Whether the flat cluster of six is the lower gave the observed wetting in 50 of 59 pairs, and wrongly said 'wets' in 9 and 'does not wet' in 0, while guessing that metals alone are wetted gets 50. No nitride, silica or passivated face was among these. A search of twice the effort from another seed, on 25 random pairs of this sort, ended over 0.1 eV lower for 8 of 129 structures and as much higher for 1 (by at most 1.2 eV, or 11% of that one's binding against free atoms). It found 6 forms that the first hadn't, and missed 3. With a denser mesh (and a metal one layer thicker) or a wider sheet, the binding per atom of 12 clusters of four against free atoms moved by at most 0.09 eV (2%). Heaped less flat moved by at most 0.11 eV (10% of its mean size), but for one case whose new search missed the lowest heap, by 2.0 eV.", "doubts": ["Some of these results are doubtful; see the notes after them."], "note": "Its heaped form reaches 2.4 Å deeper than the flat one, into the surface or a hollow of it, and so isn't a mound on top.", "energies_eV": {"heaped less flat, for the whole cluster (positive if flat is lower)": {"r²SCAN+rVV10": -0.2, "PBEsol": -0.59, "rev-vdW-DF2": -0.37}, "binding per atom, against lone adatoms": {"r²SCAN+rVV10": -0.11, "PBEsol": -0.18, "rev-vdW-DF2": -0.08}, "binding of the last atom, against a lone adatom": {"r²SCAN+rVV10": -0.32, "PBEsol": -0.42, "rev-vdW-DF2": -0.05}, "energy per atom over the bulk metal": {"r²SCAN+rVV10": 0.8, "PBEsol": 0.66, "rev-vdW-DF2": 0.6}, "binding per atom, against free atoms": {"r²SCAN+rVV10": 3.33, "PBEsol": 3.42, "rev-vdW-DF2": 3.0}}, "agreement_on_the_sign": {"heaped less flat, for the whole cluster (positive if flat is lower)": "all 3 methods agree", "binding per atom, against lone adatoms": "all 2 methods agree"}, "reacted_over_the_lowest_intact_in_r²SCAN+rVV10_eV": -0.01, "structures_in_r²SCAN+rVV10": {"surface_cell_ang": [[11.31, 0.0], [0.0, 11.31]], "flat": {"shape": "planar", "raised_atoms": 0, "distances_between_neighbours_ang": [2.39, 2.41, 2.58], "each_atom's_nearest_in_the_slab_ang": ["Ge 2.51, Ge 2.51", "Ge 2.36, Ge 2.47, Ge 2.51", "Ge 2.37, Ge 2.46, Ge 2.53"], "heights_over_the_clean_slab's_highest_atom_but_H_ang": [0.43, 0.55, 0.56], "largest_move_of_a_slab_atom_but_H_ang": 1.03, "bader_charge_e": 0.29, "atoms'_Hirshfeld_moments_muB": [0.0, 0.0, 0.0], "moment_of_the_cell_muB": 1.0, "highest_filled_and_lowest_empty_level_on_the_mesh_from_the_vacuum_eV": [-4.93, -4.45], "binding_within_the_cluster_lifted_off_and_frozen_eV": 3.8, "binding_of_that_frozen_cluster_to_the_slab_eV": 6.0, "distance_to_its_periodic_image_ang": 9.0, "atoms_from_its_middle_ang": ["Cu 0.97 0.94 -0.09", "Cu 0.42 -1.39 0.04", "Cu -1.39 0.45 0.05"], "nearest_slab_atoms_ang": ["Ge 0.01 -3.58 -0.74", "Ge -3.56 -0.02 -0.76", "Ge -0.71 2.67 -0.79", "Ge 2.69 -0.78 -0.74", "Ge 1.08 -1.86 -2.33", "Ge -1.89 1.10 -2.35"]}, "heaped": {"shape": "planar", "raised_atoms": 1, "distances_between_neighbours_ang": [2.52, 2.69], "each_atom's_nearest_in_the_slab_ang": ["Ge 2.46, Ge 2.46, Ge 2.48, Ge 2.54, Ge 2.54, Ge 2.63", "Ge 2.41, Ge 2.49, Ge 2.49, Ge 2.54, Ge 2.70, Ge 2.71", "Ge 2.37, Ge 2.42"], "heights_over_the_clean_slab's_highest_atom_but_H_ang": [-1.97, -1.87, 0.3], "largest_move_of_a_slab_atom_but_H_ang": 1.16, "bader_charge_e": 0.28, "atoms'_Hirshfeld_moments_muB": [0.0, 0.0, 0.0], "moment_of_the_cell_muB": 1.0, "highest_filled_and_lowest_empty_level_on_the_mesh_from_the_vacuum_eV": [-4.76, -4.4], "binding_within_the_cluster_lifted_off_and_frozen_eV": 2.98, "binding_of_that_frozen_cluster_to_the_slab_eV": 7.01, "distance_to_its_periodic_image_ang": 9.3, "atoms_from_its_middle_ang": ["Cu 0.38 -0.38 -0.79", "Cu -1.52 1.52 -0.69", "Cu 1.14 -1.14 1.48"], "nearest_slab_atoms_ang": ["Ge 2.79 -2.79 1.00", "Ge -0.57 0.57 1.30", "Ge 1.14 1.92 -0.38", "Ge -1.92 -1.14 -0.38", "Ge -0.24 3.20 -2.01", "Ge -3.20 0.24 -2.01", "Ge -2.62 2.62 1.32", "Ge -0.39 -2.59 -1.80", "Ge 2.59 0.39 -1.80", "Ge 1.07 -1.07 -3.23", "Ge -1.77 1.77 -3.37", "Ge -1.76 4.38 -0.34", "Ge -4.38 1.76 -0.34"]}, "reacted": {"shape": "planar", "distances_between_neighbours_ang": [2.53, 2.79], "each_atom's_nearest_in_the_slab_ang": ["Ge 2.40, Ge 2.45, Ge 2.46, Ge 2.54, Ge 2.57, Ge 2.64", "Ge 2.47, Ge 2.48, Ge 2.53, Ge 2.59, Ge 2.60, Ge 2.78", "Ge 2.43, Ge 2.47, Ge 2.52, Ge 2.62, Ge 2.64, Ge 2.71"], "heights_over_the_clean_slab's_highest_atom_but_H_ang": [-2.04, -1.56, 0.05], "slab_bonds_parted": {"Ge–Ge": 1}, "largest_move_of_a_slab_atom_but_H_ang": 1.31, "bader_charge_e": 0.18, "atoms'_Hirshfeld_moments_muB": [0.0, 0.0, 0.0], "moment_of_the_cell_muB": 1.0, "highest_filled_and_lowest_empty_level_on_the_mesh_from_the_vacuum_eV": [-4.87, -4.52], "distance_to_its_periodic_image_ang": 8.5, "atoms_from_its_middle_ang": ["Cu 0.95 -1.62 -0.86", "Cu -1.17 0.13 -0.38", "Cu 0.22 1.49 1.23"], "nearest_slab_atoms_ang": ["Ge 1.84 0.57 -0.47", "Ge 0.20 -0.93 1.38", "Ge -1.28 -2.46 -0.30", "Ge -2.24 1.72 1.28", "Ge -2.54 -1.13 -2.01", "Ge 0.32 -3.94 -1.69", "Ge 3.26 -1.05 -1.81", "Ge -3.75 0.43 -0.33", "Ge 2.76 2.13 1.33", "Ge 0.87 4.02 0.84", "Ge 1.74 -2.47 -3.23", "Ge -1.07 3.16 -0.46", "Ge 0.32 1.82 -2.01", "Ge -1.11 0.36 -3.37"]}}, "lone_adatom": {"binding_against_the_free_atom_eV": {"r²SCAN+rVV10": 3.45, "PBEsol": 3.59, "rev-vdW-DF2": 3.08}, "in_r²SCAN+rVV10": {"each_atom's_nearest_in_the_slab_ang": ["Ge 2.44, Ge 2.44, Ge 2.46, Ge 2.46, Ge 2.47, Ge 2.47"], "heights_over_the_clean_slab's_highest_atom_but_H_ang": [-2.21], "largest_move_of_a_slab_atom_but_H_ang": 0.43, "bader_charge_e": -0.01, "atoms'_Hirshfeld_moments_muB": [0.1], "moment_of_the_cell_muB": 1.0, "highest_filled_and_lowest_empty_level_on_the_mesh_from_the_vacuum_eV": [-4.81, -4.52]}}, "free_atom's_unpaired_electrons": {"r²SCAN+rVV10": 1.0, "PBEsol": 1.0, "rev-vdW-DF2": 1.0, "HSE06+D3(BJ)": 1.0}, "bulk_metal_cohesive_energy_eV": {"r²SCAN+rVV10": 4.14, "PBEsol": 4.08, "rev-vdW-DF2": 3.6}, "clean_slab_in_r²SCAN+rVV10": {"band_edges_from_the_vacuum_on_a_2x2_mesh_through_Gamma_eV": [-4.95, -4.65]}, "other_runs": "Those of the lone adatom, the clean slab and the other references are in this pair's record of two atoms, and each smaller cluster's in its own.", "notes_on_the_results": {"doubts": ["The lone adatom lies 2.2 Å below the slab's highest atom but H, and so in the surface or a hollow of it.", "An atom of the flat cluster of 2 lies 2.0 Å below the slab's highest atom but H, and so in the surface or a hollow of it.", "An atom of the heaped cluster of 2 lies 2.0 Å below the slab's highest atom but H, and so in the surface or a hollow of it.", "Under the heaped cluster, a slab atom over 4.5 Å away moved by 0.5 Å, so its energy may include a change of the surface itself.", "An atom of the heaped cluster lies 2.0 Å below the slab's highest atom but H, and so in the surface or a hollow of it.", "In r²SCAN+rVV10 the lone adatom has sunk into the surface, while 1 of the 3 atoms of the cluster that the energies use lies over 1.5 Å higher. So its bindings against lone adatoms include the cost of bringing those up, and don't say how atoms bind when they meet on top of the surface."]}, "run_times": ["relaxations with a learned potential, and not DFT, 4 runs (75 atoms): 1 to 16 s each on one shared H100.", "search for a cluster's structures on the learned potential PET-MAD-S v1.6.0 (75 atoms): 705 s on 8 vCPUs (AMD EPYC).", "search for a cluster's structures on the learned potential PET-OMat-S v1.0.0 (75 atoms): 371 s on 8 vCPUs (AMD EPYC).", "r²SCAN+rVV10 points of a first look at a cluster, in the DFT code, 8 runs (75 atoms): 83 to 128 s each on 8 vCPUs (AMD EPYC, Intel Xeon).", "r²SCAN+rVV10 points of a first look at a cluster (first steps chosen on PET-MAD-S v1.6.0, corrected to them), in the DFT code, 10 runs (75 atoms): 105 to 186 s each on 8 vCPUs (AMD EPYC, Intel Xeon).", "r²SCAN+rVV10 points of a first look at a cluster (first steps chosen on PET-OMat-S v1.0.0, corrected to them), in the DFT code, 11 runs (75 atoms): 95 to 199 s each on 8 vCPUs (AMD EPYC, Intel Xeon).", "r²SCAN+rVV10 points that relax a cluster (first steps chosen on PET-MAD-S v1.6.0, corrected to them), in the DFT code, 4 runs (75 atoms): 65 to 314 s each on 8 vCPUs (AMD EPYC, Intel Xeon).", "r²SCAN+rVV10 points that relax a cluster (first steps chosen on PET-OMat-S v1.0.0, corrected to them), in the DFT code, 5 runs (75 atoms): 54 to 408 s each on 8 vCPUs (AMD EPYC, Intel Xeon).", "r²SCAN+rVV10 points that relax a cluster, in the DFT code (75 atoms): 61 s on 8 vCPUs (AMD EPYC).", "r²SCAN+rVV10 points that relax a cluster, with the search for lower states (first steps chosen on PET-OMat-S v1.0.0, corrected to them), in the DFT code, 2 runs (75 atoms): 567 to 766 s each on 16 vCPUs (Intel Xeon).", "r²SCAN+rVV10 points that relax a cluster, with the search for lower states (first steps chosen on PET-MAD-S v1.6.0, corrected to them), in the DFT code, 2 runs (75 atoms): 411 to 632 s each on 16 vCPUs (AMD EPYC, Intel Xeon).", "search for a cluster's structures at the lone adatom's depth, on the learned potential PET-MAD-S v1.6.0, 3 runs (75 atoms): 69 to 94 s each on 16 vCPUs (AMD EPYC, Intel Xeon).", "search for a cluster's structures at the lone adatom's depth, on the learned potential PET-OMat-S v1.0.0, 3 runs (75 atoms): 80 to 126 s each on 16 vCPUs (AMD EPYC).", "r²SCAN+rVV10 points of a first look at a cluster (first steps chosen on PET-MAD-S v1.6.0, corrected to them), in the DFT code, 5 runs (75 atoms): 18 to 24 s each on one H100.", "r²SCAN+rVV10 points of a first look at a cluster (first steps chosen on PET-OMat-S v1.0.0, corrected to them), in the DFT code, 4 runs (75 atoms): 18 to 21 s each on one H100.", "r²SCAN+rVV10 points that relax a cluster (first steps chosen on PET-OMat-S v1.0.0, corrected to them), in the DFT code, 3 runs (75 atoms): 23 to 35 s each on one H100.", "PBEsol points that relax a cluster, with the search for lower states (first steps chosen on PET-OMat-S v1.0.0, corrected to them), in the DFT code, 2 runs (75 atoms): 581 to 589 s each on 16 vCPUs (Intel Xeon).", "rev-vdW-DF2 points that relax a cluster, with the search for lower states (first steps chosen on PET-OMat-S v1.0.0, corrected to them), in the DFT code, 2 runs (75 atoms): 566 to 641 s each on 16 vCPUs (Intel Xeon).", "r²SCAN+rVV10 single points of a cluster lifted off its slab, with the search for lower states, in the DFT code, 2 runs (3 atoms): 40 to 101 s each on 8 vCPUs (AMD EPYC, Intel Xeon).", "r²SCAN+rVV10 points that relax a cluster, with the search for lower states, in the DFT code, 2 runs (75 atoms): 35 to 46 s each on one H100."]}